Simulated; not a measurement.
{"material": "F-43m ZnS(100) on I-42m Cu₂HgGeS₄(001)", "family": "junctions of semiconductors and insulators", "design": {"substrate": "Cu2HgGeS4", "film": "ZnS", "fit": 1}, "method": "One abrupt interface between two stoichiometric slabs in vacuum, at 0 K, with the film strained to the substrate. Indices are on the axes of each space group's standard setting. Each crystal was relaxed beforehand in r²SCAN+rVV10 in VASP. The learned potential PET-MAD ranked its faces and endings, and with D3 chose the arrangement, and but for magnetic metals and some other magnets set the film's thinning and inner displacements and each slab's far face, which DFT holds as they are. r²SCAN+rVV10 in our DFT code (PAW, 480 eV, dipole correction) relaxed up to 6 Å on each side of the interface, and the same atoms of each slab alone, for up to three pairs of endings. The values are those of the pair with the highest work of separation less the cost of its two cuts, which is the potential's less what the bare slabs gain in DFT. Band edges are those of the unstrained bulk crystals in HSE06, plus any spin–orbit shift from r²SCAN in VASP, lined up by the atoms' potentials in each slab's middle, and followed to the interface along any field there.", "check_against_measurements": {"summary": "The valence offsets were compared with published measurements on 103 pairs, whatever face was measured, and the conduction offsets on 40, many of them derived from measured gaps. They were 0.91 and 0.93 eV off (root mean square). Half of the valence offsets were within 0.38 eV, but 19 missed by over 1 eV, and the worst by 3.9 eV. Sorted afterwards, those with a face that is said to be made neutral by a partly filled plane, or with a warning of a field, did no better than predicting no change, and those with a gap of over 6 eV were about 1.2 eV off. The work and the dipole are unchecked. About a fifth of the library was added after this comparison: most of its magnets, ordered alloys and semimetals, every crystal of over 24 atoms, and those with Pr, Nd or a noble gas.", "properties": {"valence offset": {"bar": "missed, with a mean error in a change of 0.92 eV, against a bar of 0.35 and 1.76 for predicting no change", "least_change_taken_as_resolved": "0.95 eV"}, "conduction offset": {"bar": "missed, with a mean error in a change of 0.70 eV, against a bar of 0.35 and 1.42 for predicting no change", "least_change_taken_as_resolved": "0.95 eV"}}}, "warnings": ["Spin–orbit coupling may close or invert Cu₂HgGeS₄'s gap, which these edges don't allow for, so they may be out by a few tenths of an eV.", "Nothing tests how far the two crystals would react in time, or whether this interface could be grown. Other faces, endings or oxygen contents can give very different values."], "caution": "Some of these results are doubtful; see the notes after them.", "substrate": {"formula": "Cu2HgGeS4", "space_group": "I-42m", "lattice_lengths_A": [5.491, 5.491, 10.44], "face": "(001)", "cells_in_the_ending": 1, "outer_planes_before_relaxing": "Cu, S₂ at 1.2 Å, HgGe at 2.6 Å (the cut goes through a plane of Cu₂, and leaves it partly filled, with Cu)", "on_the_relaxed_bare_face": "each element's outermost atom lies at a depth of 0.0 Å for Cu, 0.1 Å for S, 1.5 Å for Hg and 1.6 Å for Ge", "hse06_gap_eV": 1.08, "r2scan_rvv10_gap_without_spin_orbit_coupling_eV": 0.31, "spin_orbit_coupling_included": true, "bare_ionisation_energy_eV": 5.49, "bare_electron_affinity_eV": 4.41}, "film": {"formula": "ZnS", "space_group": "F-43m", "lattice_lengths_A": [5.37, 5.37, 5.37], "face": "(100)", "cells_in_the_ending": 2, "outer_planes_before_relaxing": "Zn, S₂ at 1.3 Å, Zn₂ at 2.7 Å", "on_the_relaxed_bare_face": "each element's outermost atom lies at a depth of 0.0 Å for Zn and 0.2 Å for S", "note": "The lattice lengths are the unstrained crystal's, and the bare levels the strained film's.", "hse06_gap_eV": 3.4, "r2scan_rvv10_gap_without_spin_orbit_coupling_eV": 2.7, "spin_orbit_coupling_included": true, "bare_ionisation_energy_eV": 6.39, "bare_electron_affinity_eV": 2.99}, "fit": "2 cells of ZnS(100) on 1 of Cu₂HgGeS₄(001), with [001] along [100], in 30.2 Å² and 68 atoms; the film is strained by +2.2% and +2.2% in the plane and −2.8% along its normal", "values": {"valence_offset_eV": -0.21, "conduction_offset_eV": 2.12, "work_of_separation_J_per_m2": 1.22, "shortest_distance_across_A": 2.27, "interface_dipole_eV": 0.7, "alignment": "straddling (type I), with the lower conduction edge in Cu₂HgGeS₄ and the higher valence edge in Cu₂HgGeS₄"}, "standard_errors": {}, "definitions": {"valence_offset_eV": "The film's valence edge less the substrate's.", "conduction_offset_eV": "The film's conduction edge less the substrate's.", "work_of_separation_J_per_m2": "The energy to part the interface into two relaxed slabs, with the film still strained.", "shortest_distance_across_A": "The shortest distance between an atom of the substrate and one of the film.", "interface_dipole_eV": "How far joining raises the film's levels against the substrate's, from where a common vacuum level puts them."}, "search": ["the learned potential PET-MAD, with D3's dispersion, relaxed 32 placings of 2 pairs of endings, and has a work of separation of 1.25 J/m² for this one", "Cu₂HgGeS₄ ends, before relaxing and in one cell of its face, in Cu, S₂ at 1.2 Å, HgGe at 2.6 Å (the cut goes through a plane of Cu₂, and leaves it partly filled, with Cu)", "ZnS(100) is made neutral by a partly filled outer plane, and ends, before relaxing and in 2 cells of its face, in Zn, S₂ at 1.3 Å, Zn₂ at 2.7 Å"], "other_endings": ["in the same DFT with ZnS ending in S, Zn₂ at 1.3 Å, S₂ at 2.7 Å, which ranks 1.16 J/m² behind: valence offset −2.89 eV, conduction offset −0.57 eV, dipole −0.33 eV and work of separation 0.37 J/m², with a bare ionisation energy of 8.05 eV for ZnS and S–Cu nearest across (its joined cell's furthest atom, of Cu, moved 0.72 Å; less sure, for charge in r²SCAN's own bands)"], "bonding": "shortest distance across 2.27 Å (S–Cu, the film's atom first); contacts within 1.17 times their covalent radii and 0.7 Å of both atoms' shortest: S–Cu 6.6 per nm² at 2.27 Å, Zn–S 6.6 per nm² at 2.42 Å", "structure": {"cell_A": [[5.491, 0.0, 0.0], [0.0, 5.491, 0.0], [0.0, 0.0, 56.0]], "symbols": "Cu S S Hg Ge S S Cu Cu S S Hg Ge S S Cu Cu S S Hg Ge S S Cu Cu S S Hg Ge S S Cu Cu S S Hg Ge S S Cu Zn S S Zn Zn S S Zn Zn S S Zn Zn S S Zn Zn S S Zn Zn S S Zn Zn S S Zn", "substrate_atoms": 40, "positions_from_the_learned_potential_A": [[0.0, 2.76, 6.9], [3.84, 1.44, 7.03], [1.67, 4.07, 7.03], [5.49, 5.49, 8.37], [2.75, 2.75, 8.5], [1.49, 1.5, 9.89], [4.0, 3.99, 9.89], [2.75, 5.49, 11.06], [0.0, 2.74, 11.07], [1.24, 4.26, 12.26], [4.26, 1.24, 12.26], [2.75, 2.75, 13.68], [0.0, 0.0, 13.68], [4.26, 4.26, 15.09], [1.24, 1.24, 15.09], [0.0, 2.75, 16.29], [2.75, 0.0, 16.29], [3.98, 1.51, 17.48], [1.51, 3.98, 17.48], [0.0, 0.0, 18.9], [2.75, 2.75, 18.9], [1.51, 1.51, 20.31], [3.98, 3.98, 20.31], [2.75, 0.0, 21.51], [0.0, 2.75, 21.51], [1.24, 4.26, 22.7], [4.26, 1.24, 22.7], [2.75, 2.75, 24.12], [0.0, 0.0, 24.12], [4.26, 4.26, 25.53], [1.24, 1.24, 25.53], [0.0, 2.74, 26.71], [2.74, 5.49, 26.72], [3.96, 1.53, 27.9], [1.52, 3.97, 27.91], [5.48, 0.0, 29.24], [2.74, 2.74, 29.35], [1.45, 1.49, 30.71], [4.04, 3.98, 30.71], [5.49, 2.74, 32.01], [5.49, 5.48, 49.1], [1.49, 3.98, 48.93], [3.99, 1.49, 48.93], [5.49, 2.73, 47.58], [2.74, 5.48, 47.58], [1.36, 1.35, 46.26], [4.13, 4.12, 46.26], [5.49, 5.48, 44.94], [2.74, 2.74, 44.96], [1.37, 4.11, 43.65], [4.12, 1.36, 43.65], [5.49, 2.74, 42.35], [2.74, 5.48, 42.35], [1.37, 1.36, 41.04], [4.12, 4.11, 41.04], [5.49, 5.48, 39.74], [2.74, 2.74, 39.74], [1.37, 4.11, 38.43], [4.12, 1.36, 38.43], [5.49, 2.74, 37.13], [2.74, 5.48, 37.12], [1.38, 1.38, 35.82], [4.11, 4.1, 35.82], [5.49, 5.48, 34.56], [2.74, 2.74, 34.49], [1.33, 4.12, 33.22], [4.16, 1.36, 33.22], [2.74, 5.49, 32.07]], "relaxed_positions_A": [[0.0, 2.76, 6.9], [3.84, 1.44, 7.03], [1.67, 4.07, 7.03], [5.49, 5.49, 8.37], [2.75, 2.75, 8.5], [1.49, 1.5, 9.89], [4.0, 3.99, 9.89], [2.75, 5.49, 11.06], [0.0, 2.74, 11.07], [1.24, 4.26, 12.26], [4.26, 1.24, 12.26], [2.75, 2.75, 13.68], [0.0, 0.0, 13.68], [4.26, 4.26, 15.09], [1.24, 1.24, 15.09], [0.0, 2.75, 16.29], [2.75, 0.0, 16.29], [3.98, 1.51, 17.48], [1.51, 3.98, 17.48], [0.0, 0.0, 18.9], [2.75, 2.75, 18.9], [1.51, 1.51, 20.31], [3.98, 3.98, 20.31], [2.75, 0.0, 21.51], [0.0, 2.75, 21.51], [1.24, 4.26, 22.7], [4.26, 1.24, 22.7], [2.75, 2.75, 24.12], [0.0, 0.0, 24.12], [4.26, 4.26, 25.53], [1.24, 1.24, 25.53], [-0.0, 2.74, 26.72], [2.74, 5.49, 26.73], [3.97, 1.52, 27.91], [1.51, 3.97, 27.91], [5.48, -0.0, 29.26], [2.74, 2.74, 29.35], [1.45, 1.5, 30.71], [4.03, 3.98, 30.72], [5.49, 2.74, 32.01], [5.49, 5.48, 49.11], [1.49, 3.98, 48.94], [3.99, 1.49, 48.94], [5.48, 2.74, 47.59], [2.74, 5.48, 47.59], [1.36, 1.35, 46.27], [4.12, 4.12, 46.27], [5.49, 5.48, 44.95], [2.74, 2.74, 44.97], [1.37, 4.11, 43.67], [4.12, 1.37, 43.67], [5.49, 2.74, 42.36], [2.74, 5.48, 42.36], [1.37, 1.37, 41.05], [4.12, 4.11, 41.05], [5.49, 5.48, 39.75], [2.74, 2.74, 39.75], [1.37, 4.11, 38.44], [4.12, 1.37, 38.44], [5.49, 2.74, 37.14], [2.74, 5.48, 37.14], [1.38, 1.38, 35.84], [4.11, 4.1, 35.84], [5.49, 5.48, 34.57], [2.74, 2.74, 34.51], [1.32, 4.12, 33.23], [4.16, 1.36, 33.23], [2.74, 5.49, 32.1]], "largest_force_eV_per_A": 0.017}, "notes_on_the_results": {"known_limit": "Our DFT code often warns that a k-mesh, which is shifted off Γ, lacks the crystal's symmetry. For 107 bulk crystals with that warning, the HSE06 gaps were within 0.1 eV of VASP's. Its effect on the slabs is untested. ", "warnings": ["Cu₂HgGeS₄'s bare levels, and so the dipole, are those of its partly filled plane, and may be far from a real surface's. So may the line-up, where the crystals hardly bond.", "ZnS's bare levels, and so the dipole, are those of its partly filled plane, and may be far from a real surface's. So may the line-up, where the crystals hardly bond."]}, "run_times": ["structure search with the learned potential PET-MAD and D3 (68 atoms): 129 s on 16 vCPUs (AMD EPYC).", "r²SCAN+rVV10 potentials and edges of a bulk crystal in our DFT code, 2 runs (2 to 8 atoms): 4 to 6 s each on 16 vCPUs (AMD EPYC).", "HSE06 band edges of a bulk crystal in our DFT code, 2 runs (2 to 8 atoms): 9 to 14 s each on 16 vCPUs (AMD EPYC, Intel Xeon).", "r²SCAN+rVV10 relaxation of a slab in our DFT code, 5 runs (28 to 68 atoms): 26 to 210 s each on 16 vCPUs (AMD EPYC).", "r²SCAN+rVV10 single point of a slab in our DFT code, 5 runs (28 to 68 atoms): 13 to 69 s each on 16 vCPUs (AMD EPYC)."]}